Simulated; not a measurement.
{"property": "how strain changes a point defect's energies", "host": "silicon", "formula": "Si", "defect": "As on a site of Si", "symbol": "As_Si", "method": "Plane-wave PAW DFT, in a supercell of 256 sites with one k-point away from Γ, Gaussian smearing of 0.01 eV and no symmetry, at 0 K and without vibrations, dispersion or spin–orbit coupling. Each charge starts from its own lowest site, structure and spin, which a search of many sites, rebonded shapes and random moves had found in r²SCAN and HSE06, without strain and with an older build. HSE06 relaxed the atoms to 0.005 eV/Å without strain, and to 0.01 at each strain of the series. DD-r²SCAN and r²SCAN each moved the atoms again, without strain. Each method has its own lattice and elastic constants, and its cutoff's middle is 390 eV in HSE06, 450 eV in DD-r²SCAN and 450 eV in r²SCAN. DD-r²SCAN is a dielectric-dependent global hybrid on r²SCAN, whose 8.5% of exact exchange is the inverse of r²SCAN's optical permittivity. G₀W₀ gives only the slope of the host's gap, on r²SCAN's orbitals and lattice and among 6×6×6 k-points, and warned that its gap or screening isn't converged. Each relaxed cell was searched for lower electronic states. A strained one starts from the unstrained structure and magnetic order, so another form may come lower under strain. Dipoles come from the stress less the perfect supercell's, averaged over the defect's own symmetry. Charged formation energies have Kumagai and Oba's correction, with r²SCAN's static permittivity and its slope in the strain. Their dipoles take the band edge's own slope, in place of the program's estimated offset.", "known_error": "Against measurements, and as a share of their mean size, HSE06 missed the volumes of 12 dopants in Si, Ge, GaAs and diamond by 20% on average, the pressure shifts of 16 levels in Si, Ge, GaAs and InP by 19%, and the traceless dipoles of 6 defects in Si and diamond by 26%, with every clear sign right. Most of those levels' shifts are largely the band's own. No other host was checked, and so no oxide or nitride.", "definitions": "Strain and stress are positive in tension. The conventional cell's a lies along x and its b in the plane of x and y, and tensors are listed as xx, yy, zz, yz, xz and xy. The elastic dipole is minus the formation energy's slope in the strain, with the atoms' chemical potentials fixed. The relaxation volume is that energy's slope in the pressure, where 1 Å³ is 6.24 meV/GPa. It's the crystal's change of volume at a fixed number of sites. An atom's listed neighbours are only its nearest, and may leave out bonds that are over about a tenth longer. A charged defect's values depend on where its electrons go, and have the Fermi level tied to the valence band's top unless they name the conduction band. Where a strain splits either edge, dipoles and slopes take its mean, while the series takes the highest valence state and the lowest conduction one. Under biaxial strain the crystal is a film on the named plane with a free face, and under uniaxial stress a bar along the named direction with free sides, both by linear elasticity.", "notes": [], "host_crystal": {"space_group": "Fd-3m", "a_b_c_Å": {"HSE06": [5.439, 5.439, 5.439], "DD-r²SCAN": [5.438, 5.438, 5.438], "r²SCAN": [5.444, 5.444, 5.444]}, "volume_per_atom_Å3": {"HSE06": 20.11, "DD-r²SCAN": 20.1, "r²SCAN": 20.17}, "bulk_modulus_GPa": {"HSE06": 98, "DD-r²SCAN": 99, "r²SCAN": 97}, "elastic_constants_in_HSE06_GPa": {"C11": 169, "C12": 63, "C44": 81}, "band_gap_eV": {"HSE06": 1.14, "DD-r²SCAN": 1.13, "r²SCAN": 0.77}, "gap_under_pressure_meV_per_GPa": {"HSE06": -17.8, "DD-r²SCAN": -17.0, "r²SCAN": -17.7, "G₀W₀": -15.4}, "dipole_to_add_per_unit_charge_for_the_conduction_band_in_HSE06_eV": [-1.7, -1.7, -1.7, 0.0, 0.0, 0.0]}, "states": [{"charge": 1, "net_spin_μB": 0, "structure_in_HSE06": {"point_group_within_0.04_Å": "-43m", "in_words": "One As has 4 Si at 2.42 Å, and lies on a site of Si, which in the perfect crystal has 4 neighbours at a mean 2.35 Å.", "nearest_atoms_Å": ["As 0.00 0.00 0.00", "Si 1.40 1.40 1.40", "Si 1.40 -1.40 -1.40", "Si -1.40 1.40 -1.40", "Si -1.40 -1.40 1.40"]}, "Bader_charges_and_volumes_in_HSE06": "As -1.27 e and 28.4 Å³", "elastic_dipole_eV": {"HSE06": [1.4, 1.4, 1.4, 0.0, 0.0, 0.0], "DD-r²SCAN": [1.4, 1.4, 1.4, 0.0, 0.0, 0.0], "r²SCAN": [1.5, 1.5, 1.5, 0.0, 0.0, 0.0]}, "relaxation_volume_Å3": {"HSE06": 2.3, "DD-r²SCAN": 2.3, "r²SCAN": 2.5}, "relaxation_volume_with_the_Fermi_level_at_the_conduction_band_Å3": {"HSE06": -0.5, "DD-r²SCAN": -0.5, "r²SCAN": -0.4}, "slopes_of_the_formation_energy": {"meV_per_%_of_biaxial_strain": {"(0 0 1)": {"HSE06": -18, "DD-r²SCAN": -18, "r²SCAN": -19}}, "meV_per_%_of_strain_under_uniaxial_stress": {"[1 1 0]": {"HSE06": -8, "DD-r²SCAN": -8, "r²SCAN": -9}}}}], "agreement_of_the_methods": "Each of the defect's volumes and slopes has 3 methods. Of the 3 that aren't close to zero, they agree on every sign, and their range is a median 6% of the largest size.", "series_in_HSE06": {"hydrostatic_pressure": {"volume_change_%": [-1.5, 0.0, 1.5], "pressure_GPa": [1.52, 0.0, -1.42], "band_gap_eV": [1.109, 1.136, 1.162], "charge_+1": {"change_in_formation_energy_meV": [22, 0, -21], "the_same_at_the_conduction_band_meV": [-5, 0, 5], "mean_distance_from_As_to_its_4_nearest_Si_Å": [2.407, 2.419, 2.431]}}, "biaxial_strain_on_(0 0 1)": {"strain_%": [-2.0, -1.0, 0.0, 1.0, 2.0], "stress_GPa": [-3.92, -1.9, 0.0, 1.8, 3.49], "volume_change_per_unit_strain": 1.26, "band_gap_eV": [0.89, 1.015, 1.136, 0.965, 0.799], "rise_of_the_valence_top_beyond_its_mean_slope_meV": [97, 46, 0, 86, 169], "what_spin–orbit_coupling_would_add_to_that_rise_meV": [0, 0, 0, -14, -16], "charge_+1": {"change_in_formation_energy_meV": [130, 63, 0, 67, 131], "the_same_at_the_conduction_band_meV": [-116, -58, 0, -104, -206], "mean_distance_from_As_to_its_4_nearest_Si_Å": [2.397, 2.408, 2.419, 2.43, 2.441]}}, "uniaxial_stress_along_[1 1 0]": {"strain_%": [-1.0, 0.0, 1.0], "stress_GPa": [-1.76, 0.0, 1.7], "volume_change_per_unit_strain": 0.59, "band_gap_eV": [1.027, 1.136, 1.048], "rise_of_the_valence_top_beyond_its_mean_slope_meV": [74, 0, 40], "what_spin–orbit_coupling_would_add_to_that_rise_meV": [-13, 0, -5], "charge_+1": {"change_in_formation_energy_meV": [82, 0, 31], "the_same_at_the_conduction_band_meV": [-27, 0, -57], "mean_distance_from_As_to_its_4_nearest_Si_Å": [2.414, 2.419, 2.424]}}}, "run_times": ["HSE06 relaxation and search for lower states of the perfect supercell, in the DFT code (256 atoms): 30 s on one H200.", "HSE06 relaxation and search for lower states, in the DFT code (256 atoms): 41 s on one H200.", "HSE06 relaxations and searches for lower states under strain of the perfect supercell, in the DFT code, 2 runs (256 atoms): 59 to 105 s each on one H100.", "HSE06 relaxations and searches for lower states under strain of the perfect supercell, in the DFT code (256 atoms): 61 s on one H200.", "HSE06 relaxations and searches for lower states under strain, in the DFT code (256 atoms): 270 s on one H200.", "DD-r²SCAN relaxation and search for lower states of the perfect supercell, in the DFT code (256 atoms): 47 s on one H200.", "DD-r²SCAN relaxation and search for lower states, in the DFT code (256 atoms): 54 s on one H200.", "r²SCAN relaxation and search for lower states of the perfect supercell, in the DFT code (256 atoms): 158 s on 16 vCPUs (AMD EPYC).", "r²SCAN relaxation and search for lower states, in the DFT code (256 atoms): 115 s on 16 vCPUs (AMD EPYC)."]}